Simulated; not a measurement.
{"property": "migration barrier, by several methods", "host": "GaAs", "host_structure": "zinc-blende", "defect": "interstitial Sn", "charge": 2, "unpaired_electrons": 0, "definition": "The highest point of the lowest path that was found on which the guest can travel without end in at least one direction, counted from the defect's lowest form (a form is a relaxed local minimum), at a fixed charge and spin. As for diffusion in equilibrium, the path needn't pass through that form, though a guest that starts there has to get out of it first. The guest may take a host atom's site while that atom stays beside it (within 3.3 Å for the lowest form, unless the path has a lower one, and about 4.7 Å on the way, or 0.3 Å more in the larger cell). It leaves out the energy to form the defect, and any trapping at others. That path is r²SCAN's, for travel in all three dimensions. A rough first look in r²SCAN tried the charges +4, +2 and 0, and set aside +4, for which it had no lowest form that held its carriers. This one was taken as the lowest of the rest over part of the gap. It needn't be the stable one at a given Fermi level.", "in_every_method": "The structures are r²SCAN's, in fixed supercells on the host's r²SCAN lattice, and the other methods' values are at those. A method shares the doubts of those that it builds on. There is no zero-point, thermal or spin–orbit term, and the two functionals have no added dispersion term. The values are for supercells with no spin polarisation, and a state with opposite moments on two parts of the defect can be lower. A charged cell has a uniform background, and no correction, which would nearly cancel in a barrier.", "check_against_measurements": "The measured barriers were of guests and vacancies, mostly in silicon, all under 2.1 eV, and none of a halogen. RPA+ and CCSD(T) came no nearer than r²SCAN. The search can miss a lower form or path, which no later method would mend, and a measured barrier can include trapping or be along a harder direction.", "methods": [{"method": "r²SCAN", "program": "dft", "how": "Plane-wave PAW DFT, on the host's r²SCAN lattice, with the supercell fixed and all atoms free. Forms were relaxed from many starts and joined by climbing-image elastic bands, in r²SCAN at 420 eV, in 64 sites with 2×2×2 k-points. The search then went on from its low forms and hops in 216 sites with one mean-value k-point. In all it took 94 relaxations and 55 bands in r²SCAN. r²SCAN's barrier is from single points on the deciding structures, at 520 eV with 2×2×2 k-points. Those runs were made earlier, and aren't among the times below.", "known_error": "It missed 20 measured barriers in covalent semiconductors by 0.11 eV on average (at worst 0.75 too low).", "barrier_eV": 1.25}, {"method": "HSE06", "program": "dft", "how": "r²SCAN's value, plus the change from r²SCAN to HSE06 in self-consistent single points, in 64 sites at 520 eV with 2×2×2 k-points.", "known_error": "It missed 20 measured barriers in covalent semiconductors by 0.14 eV on average (at worst 0.76 too low).", "barrier_eV": 1.27}, {"method": "RPA+ on r²SCAN's orbitals", "program": "dft", "how": "r²SCAN's value, plus the change from r²SCAN to exact exchange with random-phase correlation and a local short-range correction, evaluated once on r²SCAN's orbitals. That is for the whole cell of 64 sites at 500 eV, without the cores' correlation, at the one k-point (½, ½, 0).", "known_error": "It missed 19 measured barriers in covalent semiconductors by 0.11 eV on average (at worst 0.78 too low). Another k-point moved its change by up to 0.24 eV in a test with a small gap, and by 0.03 or less in four others.", "barrier_eV": 1.18, "each_run_with_its_scf": ["32.9 minutes on 32 vCPUs, with 26 GiB", "36.4 minutes on 32 vCPUs, with 26 GiB"]}, {"method": "RPA+ on HSE06's orbitals", "program": "dft", "how": "HSE06's value, plus the change from HSE06 to exact exchange with random-phase correlation and a local short-range correction, evaluated once on HSE06's orbitals. That is for the whole cell of 64 sites at 500 eV, without the cores' correlation, at the one k-point (½, ½, 0).", "known_error": "It missed 20 measured barriers in covalent semiconductors by 0.11 eV on average (at worst 0.77 too low). Other k-points moved its change by up to 0.05 eV in five hops in Si and Ge.", "barrier_eV": 1.2, "each_run_with_its_scf": ["37.7 minutes on 32 vCPUs, with 33 GiB", "43.4 minutes on 32 vCPUs, with 33 GiB"]}, {"method": "CCSD(T) embedded in RPA+", "program": "dft", "how": "The value in RPA+ on HSE06's orbitals, plus the change when coupled cluster with singles, doubles and perturbative triples replaces it for a region around the defect, in the same cell and at the same k-point. It keeps about 8 to 11 virtual natural orbitals for each occupied one, with an MP2 correction for more. The rest of the crystal stays in RPA+.", "known_error": "It missed 20 measured barriers in covalent semiconductors by 0.11 eV on average (at worst 0.73 too low). A larger region or more virtual orbitals moved it by up to 0.03 eV in five simple closed-shell hops.", "why_null": "It wasn't run, since a region of whole shells, with all the nearest neighbours of the atoms that change, would have over about 48 occupied orbitals, the limit that was set for these machines' memory.", "barrier_eV": null}], "structures": {"about": "r²SCAN's places in the smaller cell, in Å, of the atoms near the change, at the minimum and then at the saddle, where like atoms are paired by nearness. The saddle needn't lie beside the minimum, so the arrows needn't show a single hop, and an atom's periodic image may be nearer to the guest than the place that is shown.", "unit_cell_ang": [[5.667, 0.0, 0.0], [0.0, 5.667, 0.0], [0.0, 0.0, 5.667]], "supercell_ang": [[0.0, -11.334, 0.0], [-11.334, 0.0, 0.0], [0.0, 0.0, -11.334]], "atoms": ["Sn 0.00 0.00 0.00 → -0.62 0.82 -0.82", "Ga -1.60 -1.60 1.60 → -0.95 -1.15 1.15", "As 1.49 -1.55 1.55 → 1.45 -1.48 1.47", "As 1.49 1.49 -1.49 → 1.67 1.58 -1.59", "Ga 0.06 -3.02 3.02 → 0.08 -2.96 2.96", "Ga -3.02 -3.02 -0.06 → -3.00 -2.99 0.09", "Ga -3.02 0.06 3.02 → -3.00 -0.09 2.99", "As -1.55 1.49 1.55 → -1.64 1.48 1.62", "As -1.55 -1.55 -1.49 → -1.64 -1.62 -1.48", "As -1.47 -1.47 4.36 → -1.44 -1.49 4.30", "As -1.47 -4.37 1.47 → -1.44 -4.30 1.49", "As -4.36 -1.47 1.47 → -4.35 -1.48 1.48", "Ga -0.07 2.82 -2.83 → 0.03 2.92 -2.92", "Ga -2.93 -0.02 -2.83 → -3.00 -0.06 -2.87", "Ga -2.93 2.83 0.02 → -3.00 2.87 0.06"]}, "run_times": ["r²SCAN single point, in the DFT code, 2 runs (65 atoms): 26 to 40 s each on 16 vCPUs (AMD EPYC).", "HSE06 single point, in the DFT code, 2 runs (65 atoms): 320 to 331 s each on 16 vCPUs (AMD EPYC).", "RPA+ single point on r²SCAN's orbitals, in the DFT code, 2 runs (65 atoms): 1,972 to 2,185 s each on 32 vCPUs (AMD EPYC).", "RPA+ single point on HSE06's orbitals, in the DFT code, 2 runs (65 atoms): 2,262 to 2,606 s each on 32 vCPUs (AMD EPYC)."]}